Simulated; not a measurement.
{"formula": "Ba3(BH4)3(BO3)", "space_group": "Cmc2_1", "property": "orbital make-up of the electronic states", "method": {"name": "r²SCAN, with Löwdin's projections of the states", "program": "our DFT code", "known_error": "In our tests on 61 crystals, our DFT code and VASP agreed within 0.05 eV on a centre and 1 point on a share nine times in ten, but another choice of orbitals often changes a share by 10 to 60% of itself, and typically moves a centre by 0.1 eV, or by 0.3 for an early metal's d and 0.7 for a metal's p."}, "notes": ["Our DFT code projects the states on free atoms' orbitals, made orthogonal by Löwdin's method, and our own script averages over energy, so counts and shares are approximate.", "A shell's centre is the mean energy of the middle 80% of its filled states, over all its element's atoms, and its marks are the means around their 10% and 90% points. Its count includes its share of the bonds, so a formally empty shell has one too.", "What a shell has below the lowest energy that is counted, as in the 2s bands of N, O and F, is left out, so its count can be short.", "Energies are from the valence-band top, and states are counted down to −12 eV, or −17 for Ba 5p. A shell may have gaps between its marks, so its centre is a mean and needn't be a level. Weight in a distant band can pull a mark far out, and the centre too.", "The shares of the highest filled and the lowest empty state are means over any states that are degenerate with them. Those within 0.3 eV can differ, since a flatter band nearby can outweigh that state.", "The rest of the states lies in shells that aren't named, such as most elements' outer s, or in no orbital, as between the atoms. Most metals' empty p shells aren't projected on, so their neighbours' counts and shares take in part of that weight.", "The empty d shell of Ba is projected on for the shares, and not for the counts.", "The d shell of Ba is wide enough to take in part of the neighbours' states, so its weight in the filled states can be too high.", "These states are calculated without spin–orbit coupling, which would split Ba 5p.", "The remaining notes are on the crystal's structure and ground state.", "The gap in r²SCAN is typically 20 to 30% too narrow, by our tests."], "values": {"filled_shells": {"Ba 5p": {"electrons_per_atom": 5.9, "centre_eV": -10.99, "lower_mark_eV": -11.3, "upper_mark_eV": -9.5}, "H 1s": {"electrons_per_atom": 1.0, "centre_eV": -3.46, "lower_mark_eV": -7.7, "upper_mark_eV": -1.9}, "B 2p": {"electrons_per_atom": 2.4, "centre_eV": -2.36, "lower_mark_eV": -3.4, "upper_mark_eV": -1.9}, "O 2p": {"electrons_per_atom": 5.2, "centre_eV": -1.98, "lower_mark_eV": -4.6, "upper_mark_eV": -0.3}}, "shares_within_0.3_eV_of_the_valence_band_top_percent": {"O 2p": 90, "Ba 5d": 6, "B 2p": 1, "H 1s": 1, "the rest": 2}, "shares_within_0.3_eV_of_the_conduction_band_bottom_percent": {"Ba 5d": 79, "B 2p": 11, "H 1s": 3, "O 2p": 3, "the rest": 4}, "shares_of_the_highest_filled_state_percent": {"O 2p": 95, "Ba 5d": 2, "the rest": 3}, "shares_of_the_lowest_empty_state_percent": {"Ba 5d": 81, "B 2p": 11, "H 1s": 3, "O 2p": 2, "the rest": 3}}, "structure": {"cell": {"a": 9.905, "b": 8.878, "c": 13.152}, "sites": [["Ba", "4a", 0, 0.0641, 0], ["Ba", "8b", 0.2343, 0.2233, 0.2665], ["H", "4a", 0, 0.3753, 0.7965], ["H", "4a", 0, 0.4054, 0.3247], ["H", "8b", 0.0991, 0.4861, 0.2022], ["H", "8b", 0.1272, 0.2257, 0.462], ["H", "8b", 0.1745, 0.3236, 0.9746], ["H", "8b", 0.1994, 0.1253, 0.5865], ["H", "8b", 0.239, 0.3424, 0.5572], ["B", "4a", 0, 0.003, 0.2741], ["B", "4a", 0, 0.5005, 0.7568], ["B", "8b", 0.2236, 0.2177, 0.5197], ["O", "4a", 0, 0.109, 0.1969], ["O", "8b", 0.1207, 0.0426, 0.817]], "relaxed_in": "r²SCAN", "starting_structure": "a guess, made by putting other elements into another crystal's structure, and relaxing or resizing it with learned potentials"}, "ground_state": {"method": "r²SCAN", "program": "our DFT code", "energy_above_hull_meV_per_atom": 0, "magnetic_order": "none"}, "notes_on_the_results": {"notes": ["The highest energy at which Ba 5p holds most of the states is −10.52 eV, and the next band begins 2.60 eV above that."]}, "run_times": {"this_property": ["Our DFT code, r²SCAN single point with density of states, 2 runs (44 atoms, 48 k-points, 405-point k-mesh for the density of states): 1.7 to 3.3 min each on 16 vCPUs (Intel Xeon).", "Of these, the runs added for the analysis of the shells (methods run: r²SCAN) used 27 vCPU-minutes.", "Of these, the runs added for the analysis of the band edges (methods run: r²SCAN) used 53 vCPU-minutes.", "A calculation may also rest on runs that weren't added for it."]}}